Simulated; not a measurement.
{"material": "P3₁21 AlPO₄(10-10) on Pbcm TlF(100)", "family": "junctions of semiconductors and insulators", "design": {"substrate": "TlF", "film": "AlPO4", "fit": 1}, "method": "One abrupt interface between two stoichiometric slabs in vacuum, at 0 K, with the film strained to the substrate. Indices are on the axes of each space group's standard setting. Each crystal was relaxed beforehand in r²SCAN+rVV10 in VASP. The learned potential PET-MAD ranked its faces and endings, and with D3 chose the arrangement, and but for magnetic metals and some other magnets set the film's thinning and inner displacements and each slab's far face, which DFT holds as they are. r²SCAN+rVV10 in our DFT code (PAW, 480 eV, dipole correction) relaxed up to 6 Å on each side of the interface, and the same atoms of each slab alone, for up to three pairs of endings. The values are those of the pair with the highest work of separation less the cost of its two cuts, which is the potential's less what the bare slabs gain in DFT. Band edges are those of the unstrained bulk crystals in HSE06, plus any spin–orbit shift from r²SCAN in VASP, lined up by the atoms' potentials in each slab's middle, and followed to the interface along any field there.", "check_against_measurements": {"summary": "The valence offsets were compared with published measurements on 103 pairs, whatever face was measured, and the conduction offsets on 40, many of them derived from measured gaps. They were 0.91 and 0.93 eV off (root mean square). Half of the valence offsets were within 0.38 eV, but 19 missed by over 1 eV, and the worst by 3.9 eV. Sorted afterwards, those with a face that is said to be made neutral by a partly filled plane, or with a warning of a field, did no better than predicting no change, and those with a gap of over 6 eV were about 1.2 eV off. The work and the dipole are unchecked. About a fifth of the library was added after this comparison: most of its magnets, ordered alloys and semimetals, every crystal of over 24 atoms, and those with Pr, Nd or a noble gas.", "properties": {"valence offset": {"bar": "missed, with a mean error in a change of 0.92 eV, against a bar of 0.35 and 1.76 for predicting no change", "least_change_taken_as_resolved": "0.95 eV"}, "conduction offset": {"bar": "missed, with a mean error in a change of 0.70 eV, against a bar of 0.35 and 1.42 for predicting no change", "least_change_taken_as_resolved": "0.95 eV"}}}, "warnings": ["Nothing tests how far the two crystals would react in time, or whether this interface could be grown. Other faces, endings or oxygen contents can give very different values."], "caution": "Some of these results are doubtful; see the notes after them.", "substrate": {"formula": "TlF", "space_group": "Pbcm", "lattice_lengths_A": [6.046, 5.356, 5.044], "face": "(100)", "cells_in_the_ending": 1, "outer_planes_before_relaxing": "Tl₂, F₂ at 0.8 Å, F₂ at 2.4 Å", "on_the_relaxed_bare_face": "each element's outermost atom lies at a depth of 0.0 Å for Tl and 0.8 Å for F", "hse06_gap_eV": 3.49, "r2scan_rvv10_gap_without_spin_orbit_coupling_eV": 3.12, "spin_orbit_coupling_included": true, "bare_ionisation_energy_eV": 6.1, "bare_electron_affinity_eV": 2.6}, "film": {"formula": "AlPO4", "space_group": "P3_121", "lattice_lengths_A": [4.892, 4.892, 10.883], "face": "(10-10)", "cells_in_the_ending": 1, "outer_planes_before_relaxing": "O, PO at 1.2 Å, AlO at 1.8 Å, O₂ at 2.4 Å", "on_the_relaxed_bare_face": "each element's outermost atom lies at a depth of 0.0 Å for O, 1.1 Å for P and 1.8 Å for Al", "note": "The lattice lengths are the unstrained crystal's, and the bare levels the strained film's.", "hse06_gap_eV": 7.84, "r2scan_rvv10_gap_without_spin_orbit_coupling_eV": 6.56, "spin_orbit_coupling_included": false, "bare_ionisation_energy_eV": 12.75, "bare_electron_affinity_eV": 4.91}, "fit": "1 cell of AlPO₄(10-10) on 2 of TlF(100), with [1-210] along [001], in 54.0 Å² and 138 atoms; the film is strained by +3.1% and −1.6% in the plane and −0.9% along its normal", "values": {"valence_offset_eV": -6.6, "conduction_offset_eV": -2.25, "work_of_separation_J_per_m2": 0.15, "shortest_distance_across_A": 3.01, "interface_dipole_eV": 0.05, "alignment": "staggered (type II), with the lower conduction edge in AlPO₄ and the higher valence edge in TlF"}, "standard_errors": {}, "definitions": {"valence_offset_eV": "The film's valence edge less the substrate's.", "conduction_offset_eV": "The film's conduction edge less the substrate's.", "work_of_separation_J_per_m2": "The energy to part the interface into two relaxed slabs, with the film still strained.", "shortest_distance_across_A": "The shortest distance between an atom of the substrate and one of the film.", "interface_dipole_eV": "How far joining raises the film's levels against the substrate's, from where a common vacuum level puts them."}, "search": ["the learned potential PET-MAD, with D3's dispersion, relaxed 32 placings, and has a work of separation of 0.46 J/m² for this one", "TlF ends, before relaxing and in one cell of its face, in Tl₂, F₂ at 0.8 Å, F₂ at 2.4 Å", "AlPO₄ ends, before relaxing and in one cell of its face, in O, PO at 1.2 Å, AlO at 1.8 Å, O₂ at 2.4 Å", "AlPO₄ is chiral, and the search may have laid it in either hand"], "other_endings": [], "bonding": "shortest distance across 3.01 Å (O–F, the film's atom first); contacts within 1.17 times their covalent radii and 0.7 Å of both atoms' shortest: none", "structure": {"cell_A": [[5.044, 0.0, 0.0], [0.0, 10.711, 0.0], [0.0, 0.0, 56.0]], "symbols": "Tl Tl F F F F Tl Tl Tl Tl F F F F Tl Tl Tl Tl F F F F Tl Tl Tl Tl F F F F Tl Tl Tl Tl F F F F Tl Tl Tl Tl F F F F Tl Tl O O P Al O O O O Al P O O O O O O P Al Al P O O O O O O Al P O O O O O O P Al Al P O O O O O O Al P O O O O O O P Al Al P O O O O O O Al P O O O O O O P Al Al P O O O O O O Al P O O O O Al P O O", "substrate_atoms": 48, "positions_from_the_learned_potential_A": [[1.26, 2.63, 7.34], [3.78, 0.07, 7.33], [1.27, 5.04, 8.1], [3.79, 3.02, 8.1], [3.78, 0.34, 9.76], [1.26, 2.35, 9.76], [3.78, 2.74, 10.51], [1.26, 5.29, 10.52], [1.26, 2.61, 13.43], [3.78, 0.07, 13.43], [1.26, 5.02, 14.18], [3.78, 3.01, 14.18], [3.78, 0.34, 15.85], [1.26, 2.34, 15.85], [3.78, 2.75, 16.6], [1.26, 5.29, 16.6], [1.25, 2.59, 19.57], [3.77, 0.11, 19.46], [1.26, 5.01, 20.24], [3.78, 3.04, 20.22], [3.78, 0.38, 21.78], [1.25, 2.39, 21.94], [3.77, 2.68, 22.78], [1.25, 5.3, 22.69], [1.26, 7.98, 7.34], [3.78, 5.42, 7.33], [1.27, 10.39, 8.1], [3.79, 8.37, 8.1], [3.78, 5.69, 9.76], [1.26, 7.7, 9.76], [3.78, 8.1, 10.51], [1.26, 10.65, 10.52], [1.26, 7.96, 13.43], [3.78, 5.43, 13.43], [1.26, 10.37, 14.18], [3.78, 8.37, 14.18], [3.78, 5.69, 15.85], [1.26, 7.7, 15.85], [3.78, 8.1, 16.6], [1.26, 10.64, 16.6], [1.25, 7.97, 19.48], [3.77, 5.41, 19.54], [1.25, 10.36, 20.16], [3.77, 8.42, 20.14], [3.77, 5.73, 21.89], [1.23, 7.69, 21.85], [3.76, 8.18, 22.59], [1.24, 10.66, 22.71], [4.23, 2.6, 48.67], [2.22, 3.92, 47.77], [3.66, 3.35, 47.56], [1.11, 4.85, 46.91], [4.49, 4.61, 47.09], [3.56, 2.52, 46.21], [3.33, 7.55, 46.28], [1.58, 5.81, 45.6], [3.07, 2.48, 44.62], [2.45, 7.07, 45.22], [1.42, 8.09, 44.68], [1.37, 3.02, 44.46], [3.22, 6.53, 43.95], [3.25, 1.01, 43.77], [4.16, 3.79, 43.52], [4.21, 9.45, 43.41], [0.66, 3.45, 43.17], [0.74, 8.69, 43.24], [3.09, 5.28, 42.82], [3.25, 10.49, 42.85], [1.43, 4.63, 42.59], [1.84, 9.96, 42.68], [0.63, 2.29, 42.19], [0.59, 7.42, 42.02], [3.75, 0.27, 41.48], [3.86, 5.76, 41.34], [4.75, 1.57, 40.89], [4.74, 6.92, 40.89], [3.85, 8.09, 40.44], [3.74, 2.86, 40.3], [0.59, 6.44, 39.75], [0.68, 0.95, 39.6], [1.8, 3.9, 39.17], [1.6, 9.38, 39.16], [3.22, 3.37, 38.96], [3.2, 8.73, 38.97], [0.68, 5.12, 38.62], [0.69, 10.48, 38.62], [4.12, 4.47, 38.42], [4.32, 9.95, 38.42], [3.21, 2.19, 37.98], [3.11, 7.41, 37.83], [1.23, 0.27, 37.28], [1.34, 5.76, 37.14], [2.23, 1.57, 36.69], [2.22, 6.92, 36.69], [1.33, 8.09, 36.24], [1.22, 2.86, 36.1], [3.11, 6.44, 35.55], [3.21, 0.95, 35.4], [4.32, 3.9, 34.97], [4.12, 9.38, 34.96], [0.69, 3.37, 34.76], [0.68, 8.73, 34.77], [3.2, 5.12, 34.42], [3.22, 10.48, 34.42], [1.6, 4.47, 34.22], [1.8, 9.95, 34.22], [0.68, 2.19, 33.78], [0.59, 7.41, 33.63], [3.75, 0.27, 33.08], [3.86, 5.76, 32.94], [4.75, 1.57, 32.49], [4.74, 6.92, 32.49], [3.85, 8.09, 32.04], [3.74, 2.86, 31.9], [0.59, 6.44, 31.34], [0.69, 0.94, 31.19], [1.8, 3.8, 30.66], [1.5, 9.3, 30.95], [3.25, 3.33, 30.54], [3.13, 8.65, 30.58], [0.69, 5.09, 30.23], [0.75, 10.45, 30.28], [4.13, 4.46, 30.01], [4.23, 10.1, 29.96], [3.35, 2.16, 29.55], [2.94, 7.56, 29.25], [1.52, 0.13, 29.02], [1.25, 5.79, 28.74], [3.21, 0.62, 28.82], [1.75, 7.17, 28.33], [0.69, 8.3, 28.41], [2.03, 7.22, 26.82], [3.91, 0.38, 27.3], [4.47, 9.06, 25.97], [0.98, 8.73, 26.65], [3.59, 10.34, 25.94], [2.11, 9.9, 26.1], [3.81, 0.47, 24.76]], "relaxed_positions_A": [[1.26, 2.63, 7.34], [3.78, 0.07, 7.33], [1.27, 5.04, 8.1], [3.79, 3.02, 8.1], [3.78, 0.34, 9.76], [1.26, 2.35, 9.76], [3.78, 2.74, 10.51], [1.26, 5.29, 10.52], [1.26, 2.61, 13.43], [3.78, 0.07, 13.43], [1.26, 5.02, 14.18], [3.78, 3.01, 14.18], [3.78, 0.34, 15.85], [1.26, 2.34, 15.85], [3.78, 2.75, 16.6], [1.26, 5.29, 16.6], [1.25, 2.62, 19.51], [3.77, 0.1, 19.44], [1.24, 5.02, 20.31], [3.77, 3.03, 20.24], [3.78, 0.38, 21.82], [1.24, 2.36, 21.93], [3.76, 2.73, 22.69], [1.24, 5.31, 22.67], [1.26, 7.98, 7.34], [3.78, 5.42, 7.33], [1.27, 10.39, 8.1], [3.79, 8.37, 8.1], [3.78, 5.69, 9.76], [1.26, 7.7, 9.76], [3.78, 8.1, 10.51], [1.26, 10.65, 10.52], [1.26, 7.96, 13.43], [3.78, 5.43, 13.43], [1.26, 10.37, 14.18], [3.78, 8.37, 14.18], [3.78, 5.69, 15.85], [1.26, 7.7, 15.85], [3.78, 8.1, 16.6], [1.26, 10.64, 16.6], [1.24, 7.98, 19.48], [3.77, 5.42, 19.51], [1.25, 10.38, 20.21], [3.76, 8.4, 20.25], [3.76, 5.74, 21.92], [1.22, 7.71, 21.91], [3.74, 8.14, 22.62], [1.23, 10.67, 22.64], [4.2, 2.58, 48.67], [2.19, 3.9, 47.77], [3.63, 3.32, 47.56], [1.07, 4.83, 46.91], [4.46, 4.59, 47.09], [3.53, 2.5, 46.21], [3.29, 7.53, 46.28], [1.54, 5.78, 45.6], [3.04, 2.45, 44.62], [2.41, 7.04, 45.22], [1.38, 8.06, 44.68], [1.34, 3.0, 44.46], [3.18, 6.51, 43.95], [3.21, 0.99, 43.78], [4.12, 3.77, 43.52], [4.17, 9.43, 43.41], [0.62, 3.42, 43.17], [0.7, 8.67, 43.24], [3.06, 5.25, 42.82], [3.22, 10.47, 42.85], [1.4, 4.6, 42.59], [1.81, 9.93, 42.68], [0.6, 2.27, 42.19], [0.56, 7.4, 42.03], [3.71, 0.24, 41.48], [3.82, 5.73, 41.34], [4.71, 1.54, 40.89], [4.71, 6.9, 40.89], [3.82, 8.06, 40.45], [3.71, 2.84, 40.3], [0.56, 6.42, 39.75], [0.65, 0.93, 39.6], [1.77, 3.88, 39.17], [1.56, 9.35, 39.16], [3.18, 3.34, 38.96], [3.17, 8.7, 38.97], [0.65, 5.1, 38.62], [0.66, 10.46, 38.62], [4.09, 4.45, 38.42], [4.29, 9.93, 38.42], [3.17, 2.17, 37.98], [3.08, 7.39, 37.83], [1.19, 0.24, 37.28], [1.3, 5.73, 37.14], [2.19, 1.54, 36.69], [2.19, 6.9, 36.69], [1.3, 8.06, 36.24], [1.19, 2.84, 36.1], [3.08, 6.42, 35.55], [3.17, 0.93, 35.4], [4.29, 3.88, 34.97], [4.09, 9.35, 34.96], [0.66, 3.34, 34.76], [0.65, 8.7, 34.77], [3.17, 5.1, 34.42], [3.18, 10.46, 34.42], [1.57, 4.45, 34.22], [1.77, 9.93, 34.22], [0.65, 2.17, 33.78], [0.56, 7.39, 33.63], [3.71, 0.24, 33.08], [3.82, 5.73, 32.94], [4.71, 1.54, 32.49], [4.71, 6.9, 32.49], [3.82, 8.06, 32.04], [3.71, 2.84, 31.9], [0.56, 6.41, 31.36], [0.68, 0.9, 31.25], [1.79, 3.82, 30.67], [1.51, 9.28, 30.96], [3.22, 3.32, 30.53], [3.14, 8.65, 30.55], [0.68, 5.1, 30.19], [0.75, 10.43, 30.3], [4.12, 4.44, 30.03], [4.23, 10.09, 29.99], [3.32, 2.15, 29.56], [2.96, 7.53, 29.24], [1.51, 0.14, 29.05], [1.25, 5.81, 28.74], [3.19, 0.63, 28.77], [1.76, 7.18, 28.29], [0.72, 8.32, 28.39], [2.06, 7.21, 26.8], [4.02, 0.37, 27.35], [4.49, 9.05, 25.99], [1.03, 8.72, 26.56], [3.64, 10.36, 25.96], [2.17, 9.94, 26.24], [3.85, 0.53, 24.82]], "largest_force_eV_per_A": 0.054}, "notes_on_the_results": {"warnings": ["Alone, the slab of AlPO₄ has states deep in its gap, as a face that isn't fully reconstructed does. Its bare levels, the dipole and the work may therefore be far from a real surface's, and so may the line-up where the crystals hardly bond.", "The joined cell has rearranged, moving an atom of Al in AlPO₄ by 1.4 Å, and another search could end elsewhere.", "Alone, the slab of AlPO₄ has rearranged, moving an atom of Al by 1.4 Å, much as in the joined cell. Its bare levels are that slab's, and the work is measured against it."]}, "run_times": ["structure search with the learned potential PET-MAD and D3 (138 atoms): 669 s on 16 vCPUs (AMD EPYC).", "r²SCAN+rVV10 potentials and edges of a bulk crystal in our DFT code, 2 runs (8 to 18 atoms): 4 to 5 s each on 16 vCPUs (AMD EPYC).", "HSE06 band edges of a bulk crystal in our DFT code, 2 runs (8 to 18 atoms): 8 to 13 s each on 16 vCPUs (AMD EPYC).", "r²SCAN+rVV10 relaxation of a slab in our DFT code, 3 runs (48 to 138 atoms): 36 to 735 s each on 16 vCPUs (AMD EPYC, Intel Xeon).", "r²SCAN+rVV10 single point of a slab in our DFT code, 3 runs (48 to 138 atoms): 31 to 75 s each on 16 vCPUs (AMD EPYC, Intel Xeon)."]}